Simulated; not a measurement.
{"series": "Reactions of SiHCl3 in the gas: abstraction at Si–H", "what_changes": "the other molecule", "about": "These values are gathered from the members' own records, and the series may have further members that aren't given here. A pair of members is compared in the methods that have both. The methods disagree on it if two put it in opposite orders, each by more than any stated margin, and it's otherwise too close to tell if one is within that margin. Signs are counted likewise. A percentage is null where the mean size is within the margin. Agreement between methods doesn't show that they're right.", "quantities": [{"quantity": "the reaction's enthalpy at 298 K, in kJ/mol", "methods_and_checks": ["Single points in def2-TZVPD in PySCF, on ωB97X-D3(BJ) structures (or in a few cases ωB97X-V's) that the learned potential OrbMol-v2 proposed, with harmonic thermal terms. Each is one reaction of free molecules in the gas, which was listed by rule, and the pair may react faster in another way. Against measurements on small molecules, ωB97M-V missed three of our five marks. Its reaction enthalpies are off by 7 kJ/mol on average (8%) in 27 cases with no transition metal, which passed, and by 20 (24%) in 14 with one, which missed. Its 16 rates of abstraction are off threefold on average, which passed. Its 12 other rates are off twentyfold, and their changes between like cases by 106%, which missed. The worst are its only two of transition metals: Ti(NMe2)4 with NH3 is ten million times too slow, for no known reason, and Fe(CO)4 with H2, which changes spin, 20,000 times too fast. Its 20 activation energies are off by 7 kJ/mol (42%), which missed. In that order CCSD(T), which lacks that Ti case, is off by 6%, 16%, elevenfold, eightfold and 21%. Four more cases have no calculated rate. Nearly all the rates are of silanes and germanes, and none is of Mo, W, Ru, Rh or Ir, nor of an exchange between centres, a silylation, an addition to an oxo or a transfer of O."], "members": [{"member": "SiHCl3 + Br → SiCl3 + HBr", "ωB97M-V": 30.1, "PW6B95-D3(BJ)": 14.4, "PBE0-D3(BJ)": 7.4, "r²SCAN-D4": -0.1}, {"member": "SiHCl3 + CF3 → SiCl3 + CHF3", "ωB97M-V": -56.9, "PW6B95-D3(BJ)": -59.6, "PBE0-D3(BJ)": -60.2, "r²SCAN-D4": -55.6}, {"member": "SiHCl3 + CH3 → SiCl3 + CH4", "ωB97M-V": -50.5, "PW6B95-D3(BJ)": -63.2, "PBE0-D3(BJ)": -61.4, "r²SCAN-D4": -55.0}, {"member": "SiHCl3 + Cl → SiCl3 + HCl", "note": "Its own record has doubts.", "ωB97M-V": -42.9, "PW6B95-D3(BJ)": -52.7, "PBE0-D3(BJ)": -57.9, "r²SCAN-D4": -63.2}, {"member": "SiHCl3 + F → SiCl3 + HF", "ωB97M-V": -172.3, "PW6B95-D3(BJ)": -182.4, "PBE0-D3(BJ)": -184.0, "r²SCAN-D4": -190.4}, {"member": "SiHCl3 + H → SiCl3 + H2", "ωB97M-V": -42.9, "PW6B95-D3(BJ)": -55.0, "PBE0-D3(BJ)": -50.3, "r²SCAN-D4": -63.9}, {"member": "SiHCl3 + NH2 → SiCl3 + NH3", "ωB97M-V": -58.8, "PW6B95-D3(BJ)": -68.3, "PBE0-D3(BJ)": -69.9, "r²SCAN-D4": -65.2}, {"member": "SiHCl3 + O → SiCl3 + OH (O as a triplet)", "ωB97M-V": -41.5, "PW6B95-D3(BJ)": -50.0, "PBE0-D3(BJ)": -57.8, "r²SCAN-D4": -70.0}, {"member": "SiHCl3 + OH → SiCl3 + H2O", "ωB97M-V": -101.4, "PW6B95-D3(BJ)": -110.4, "PBE0-D3(BJ)": -113.1, "r²SCAN-D4": -113.5}], "agreement": {"margin": 4.0, "all methods": {"on_each_member's_sign": {"agree": 8, "disagree": 0, "too_close_to_tell": 1}, "on_each_pair's_order": {"agree": 22, "disagree": 8, "too_close_to_tell": 6}}, "PW6B95-D3(BJ) against ωB97M-V": {"on_each_member's_sign": {"agree": 9, "disagree": 0}, "on_each_pair's_order": {"agree": 31, "disagree": 0, "too_close_to_tell": 5}, "mean_difference": -10.0, "mean_absolute_difference_as_percent_of_the_mean_size": 15.1, "mean_absolute_difference_in_changes_between_members_as_percent_of_their_mean_size": 6.9}, "PBE0-D3(BJ) against ωB97M-V": {"on_each_member's_sign": {"agree": 9, "disagree": 0}, "on_each_pair's_order": {"agree": 27, "disagree": 0, "too_close_to_tell": 9}, "mean_difference": -12.2, "mean_absolute_difference_as_percent_of_the_mean_size": 18.4, "mean_absolute_difference_in_changes_between_members_as_percent_of_their_mean_size": 10.9}, "r²SCAN-D4 against ωB97M-V": {"on_each_member's_sign": {"agree": 8, "disagree": 0, "too_close_to_tell": 1}, "on_each_pair's_order": {"agree": 22, "disagree": 7, "too_close_to_tell": 7}, "mean_difference": -15.5, "mean_absolute_difference_as_percent_of_the_mean_size": 23.8, "mean_absolute_difference_in_changes_between_members_as_percent_of_their_mean_size": 22.7}}}, {"quantity": "the enthalpy of the fastest path's highest saddle over the free reactants at 298 K, in kJ/mol", "methods_and_checks": ["Single points in def2-TZVPD in PySCF, on ωB97X-D3(BJ) structures (or in a few cases ωB97X-V's) that the learned potential OrbMol-v2 proposed, with harmonic thermal terms. Each is one reaction of free molecules in the gas, which was listed by rule, and the pair may react faster in another way. Against measurements on small molecules, ωB97M-V missed three of our five marks. Its reaction enthalpies are off by 7 kJ/mol on average (8%) in 27 cases with no transition metal, which passed, and by 20 (24%) in 14 with one, which missed. Its 16 rates of abstraction are off threefold on average, which passed. Its 12 other rates are off twentyfold, and their changes between like cases by 106%, which missed. The worst are its only two of transition metals: Ti(NMe2)4 with NH3 is ten million times too slow, for no known reason, and Fe(CO)4 with H2, which changes spin, 20,000 times too fast. Its 20 activation energies are off by 7 kJ/mol (42%), which missed. In that order CCSD(T), which lacks that Ti case, is off by 6%, 16%, elevenfold, eightfold and 21%. Four more cases have no calculated rate. Nearly all the rates are of silanes and germanes, and none is of Mo, W, Ru, Rh or Ir, nor of an exchange between centres, a silylation, an addition to an oxo or a transfer of O."], "members": [{"member": "SiHCl3 + CF3 → SiCl3 + CHF3", "ωB97M-V": 19.5, "PW6B95-D3(BJ)": 13.6, "PBE0-D3(BJ)": 7.1, "r²SCAN-D4": 5.7}, {"member": "SiHCl3 + CH3 → SiCl3 + CH4", "ωB97M-V": 23.6, "PW6B95-D3(BJ)": 11.7, "PBE0-D3(BJ)": 6.8, "r²SCAN-D4": 10.4}, {"member": "SiHCl3 + Cl → SiCl3 + HCl", "note": "Its own record has doubts.", "ωB97M-V": -3.5, "PW6B95-D3(BJ)": -5.4, "PBE0-D3(BJ)": -5.1, "r²SCAN-D4": -6.6}, {"member": "SiHCl3 + H → SiCl3 + H2", "ωB97M-V": 14.4, "PW6B95-D3(BJ)": 4.5, "PBE0-D3(BJ)": -0.1, "r²SCAN-D4": -12.3}, {"member": "SiHCl3 + NH2 → SiCl3 + NH3", "ωB97M-V": 15.1, "PW6B95-D3(BJ)": 5.2, "PBE0-D3(BJ)": -2.0, "r²SCAN-D4": -3.9}, {"member": "SiHCl3 + O → SiCl3 + OH (O as a triplet)", "ωB97M-V": 5.6, "PW6B95-D3(BJ)": -5.7, "PBE0-D3(BJ)": -12.2, "r²SCAN-D4": -27.3}], "agreement": {"margin": 4.0, "all methods": {"on_each_member's_sign": {"agree": 2, "disagree": 2, "too_close_to_tell": 2}, "on_each_pair's_order": {"agree": 10, "disagree": 2, "too_close_to_tell": 3}}, "PW6B95-D3(BJ) against ωB97M-V": {"on_each_member's_sign": {"agree": 4, "disagree": 1, "too_close_to_tell": 1}, "on_each_pair's_order": {"agree": 12, "disagree": 0, "too_close_to_tell": 3}, "mean_difference": -8.47, "mean_absolute_difference_as_percent_of_the_mean_size": 62.2, "mean_absolute_difference_in_changes_between_members_as_percent_of_their_mean_size": 37.2}, "PBE0-D3(BJ) against ωB97M-V": {"on_each_member's_sign": {"agree": 2, "disagree": 1, "too_close_to_tell": 3}, "on_each_pair's_order": {"agree": 11, "disagree": 1, "too_close_to_tell": 3}, "mean_difference": -13.4, "mean_absolute_difference_as_percent_of_the_mean_size": 98.2, "mean_absolute_difference_in_changes_between_members_as_percent_of_their_mean_size": 54.7}, "r²SCAN-D4 against ωB97M-V": {"on_each_member's_sign": {"agree": 2, "disagree": 2, "too_close_to_tell": 2}, "on_each_pair's_order": {"agree": 11, "disagree": 2, "too_close_to_tell": 2}, "mean_difference": -18.1, "mean_absolute_difference_as_percent_of_the_mean_size": 133.0, "mean_absolute_difference_in_changes_between_members_as_percent_of_their_mean_size": 109.4}}}]}